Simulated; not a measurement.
{"property": "binding of a point defect to a dislocation", "host": "Mo", "host_structure": "bcc", "dislocation": "1/2⟨111⟩ edge dislocation", "burgers_vector": "1/2⟨111⟩, 2.71 Å long", "line": "⟨112⟩", "glide_plane": "{110}", "defect": "interstitial S", "series": ["Interstitials at the 1/2⟨111⟩ edge dislocation in Mo, by defect", "Interstitial S at the dislocations of Mo, by dislocation", "Interstitial S at the 1/2⟨111⟩ edge dislocation in bcc elements, by host"], "definition": "The defect's energy in the perfect crystal less that at its best place found at the core, each over the same cell without it, so that a positive value means attraction. The defect is defined by the atoms added and removed, and may take any shape.", "cell": "A periodic cell of 609 atoms, 7.7 Å long along the line, has two straight dislocations of opposite sign. Each lies 24 Å from the nearest other, and the cell was strained to cancel its mean normal stresses across the line, which leaves shear stresses of up to 0.1 GPa. One dislocation takes the defect.", "method": "Plane-wave PAW DFT in our DFT code, at 0 K, with no vibrations or spin–orbit coupling. Every run has a cutoff of 330 eV (the middle of its fade, and below the program's default for many elements) and Gaussian smearing of 0.25 eV. PBEsol relaxed the structures, at its own lattice. The values in r²SCAN and RPBE are single points on those, scaled to each one's own volume. Each supercell's energy follows our DFT code's search for lower electronic states, magnetic ones included. The reference is a perfect supercell of 216 atoms with the same length along the line. Forces are under 0.02 eV/Å, with the atoms over 11 Å across the line from the defect held, on a 1×1×2 k-mesh that is shifted by a quarter step. Half-shifted meshes of 2×2×8 and 3×3×8 in the two cells, run from the same moments with no new search, change PBEsol's binding by +0.05 eV, which is added to each method's value. They also decide between places within 0.08 eV.", "search": "At the core the learned potential PET-MAD made 88 relaxations, from unlike hollows and other places and from random leaps. DFT relaxed 2 structures: the lowest of those. The perfect crystal was searched likewise, with 1 in DFT.", "known_errors": "This kind of calculation narrowly missed its check against measurements. r²SCAN gave 9 of 13 bindings within a factor of 1.5 (median error 18%), while H in Al, N in Fe, O in Ta and Ag in Al were 36 to 70% too weak. Differences between like cases had 13 of 16 signs right, but a median error of 53%, where 50% was allowed. That covers only the hosts Al, Fe, Ni, Cu, Ag, Ta and W. In a test with embedded-atom potentials, this cell bound a vacancy 6% more strongly in W and 2% more strongly in Fe than a cell over twice as wide. In 5 DFT repeats, a line at least half as long again changed the binding by 0.015 eV (3%) on average. In 11 random cases, a search twice as wide and from another seed changed none by over 0.03 eV (3%). On nine bindings in Al, Cu, Mo and W, eight of them in smaller cells, r²SCAN in VASP differed by 0.012 eV (2%) on average, and by at most 0.035 eV (9%). On 27 in Al, Nb and Ta it differed by 0.029 eV (4%) on average, and most for Fe, whose moments differed too: by 0.12 eV (14%) in Ta, and by 0.23 eV in Nb, where our DFT code found no binding. In 58 tests of r²SCAN, PBEsol and RPBE on small cells, these settings gave forces within 0.5% of those at 600 eV with the default cores.", "binding_energy_eV": {"PBEsol": 4.68, "r²SCAN": 4.72, "RPBE": 4.4}, "agreement": "All find attraction. They span 0.32 eV, or 7% of their mean size.", "structures_in_PBEsol": {"about": "Of the main states. Atoms are given in Å from the guest, with z along the line, and at the core y normal to {110}. The crystal's nearest neighbours are 2.71 Å apart. An interstitial's clean site is the six nearest atoms of the clean cell. A Löwdin charge depends on its basis, and suits only a comparison of the two places.", "clean_core": {"atoms_unlike_the_crystal's_by_common_neighbour_analysis_in_7.67_ang_of_line": {"other": 12}}, "at_the_core": {"ang_from_the_core's_middle": 1.4, "side": "away from the extra half-plane (stretched)", "clean_site's_Voronoi_volume_percent_over_the_crystal's": 6.9, "nearest_atoms": "6 Mo at 2.26–2.55 Å", "host_atoms_that_moved_over_0.3_bonds": 0, "Lowdin_charge_e": 0.12, "moment_added_to_the_cell_muB": 0.0, "atoms": ["S 0.00 0.00 0.00", "Mo 2.01 0.27 -0.99", "Mo -2.14 0.33 -0.88", "Mo -1.11 0.32 2.04", "Mo -1.04 -2.10 0.42", "Mo 0.26 2.39 0.42", "Mo 1.47 -2.03 0.43", "Mo 0.64 -2.05 -2.13", "Mo 2.58 0.36 1.76", "Mo -0.73 2.46 -2.13", "Mo 0.29 0.38 -3.38", "Mo -1.82 -2.00 -2.19", "Mo -0.17 -2.06 2.98", "Mo -2.73 2.53 0.46", "Mo -3.52 -1.87 0.42", "Mo 1.25 2.42 2.97", "Mo 2.29 2.52 -2.18"]}, "in_the_perfect_crystal": {"nearest_atoms": "6 Mo at 2.14–2.29 Å", "host_atoms_that_moved_over_0.3_bonds": 0, "Lowdin_charge_e": 0.3, "moment_added_to_the_cell_muB": 0.0, "atoms": ["S 0.00 0.00 0.00", "Mo 1.24 1.51 0.88", "Mo -1.24 -1.50 -0.89", "Mo 0.01 -1.15 1.96", "Mo -0.01 1.15 -1.96", "Mo -1.88 1.14 0.64", "Mo 1.88 -1.14 -0.65", "Mo -0.89 1.15 3.19", "Mo 0.90 -1.15 -3.20", "Mo -2.77 -1.14 1.87", "Mo 2.77 1.14 -1.88", "Mo 0.89 -3.37 0.62", "Mo 2.75 -1.09 1.95", "Mo -0.89 3.37 -0.63", "Mo -2.75 1.09 -1.95", "Mo -1.85 -3.42 0.66", "Mo -0.03 3.42 1.97", "Mo 0.03 -3.42 -1.98", "Mo 1.85 3.43 -0.67", "Mo 1.85 1.12 3.31", "Mo -3.74 -1.12 -0.66", "Mo 3.74 1.13 0.66", "Mo -1.85 -1.12 -3.32"]}}, "run_times": ["PBEsol relaxation of the host alone in the dipole's cell, with a search for lower electronic states, in our DFT code (609 atoms): 185 s on one H200.", "a search of a defect's sites and shapes, with the learned potential PET-MAD, 2 runs (216 to 609 atoms): 190 to 295 s each on 16 vCPUs (Intel Xeon).", "PBEsol relaxation of the defect in the dipole's cell, with a search for lower electronic states, in our DFT code (610 atoms): 167 s on one H200.", "PBEsol relaxation of the defect in the dipole's cell, with a search for lower electronic states, in our DFT code (610 atoms): 189 s on one H100.", "PBEsol single point of the host alone in the dipole's cell, on a finer mesh, in our DFT code (609 atoms): 98 s on one H100.", "PBEsol single point of the defect in the dipole's cell, on a finer mesh, in our DFT code (610 atoms): 83 s on one H200.", "r²SCAN single point of the defect in the dipole's cell, with a search for lower electronic states, in our DFT code (610 atoms): 357 s on one H200.", "r²SCAN single point of the host alone in the dipole's cell, with a search for lower electronic states, in our DFT code (609 atoms): 339 s on one H100.", "RPBE single point of the defect in the dipole's cell, with a search for lower electronic states, in our DFT code (610 atoms): 162 s on one H200.", "RPBE single point of the host alone in the dipole's cell, with a search for lower electronic states, in our DFT code (609 atoms): 151 s on one H200.", "PBEsol relaxation of the host alone in the perfect supercell, with a search for lower electronic states, in our DFT code (216 atoms): 730 s on 16 vCPUs (AMD EPYC).", "PBEsol relaxation of the defect in the perfect supercell, with a search for lower electronic states, in our DFT code (217 atoms): 929 s on 16 vCPUs (Intel Xeon).", "PBEsol single point of the host alone in the perfect supercell, on a finer mesh, in our DFT code (216 atoms): 25 s on one H200.", "PBEsol single point of the defect in the perfect supercell, on a finer mesh, in our DFT code (217 atoms): 24 s on one H200.", "r²SCAN single point of the defect in the perfect supercell, with a search for lower electronic states, in our DFT code (217 atoms): 1,970 s on 16 vCPUs (Intel Xeon).", "r²SCAN single point of the host alone in the perfect supercell, with a search for lower electronic states, in our DFT code (216 atoms): 1,361 s on 16 vCPUs (AMD EPYC).", "RPBE single point of the defect in the perfect supercell, with a search for lower electronic states, in our DFT code (217 atoms): 1,289 s on 16 vCPUs (AMD EPYC).", "RPBE single point of the host alone in the perfect supercell, with a search for lower electronic states, in our DFT code (216 atoms): 723 s on 16 vCPUs (AMD EPYC)."]}